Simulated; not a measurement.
{"property": "how strain changes a point defect's energies", "host": "3C-SiC", "formula": "SiC", "defect": "Zn on a site of Si", "symbol": "Zn_Si", "method": "Plane-wave PAW DFT, in a supercell of 256 sites with one k-point away from Γ, Gaussian smearing of 0.01 eV and no symmetry, at 0 K and without vibrations, dispersion or spin–orbit coupling. Each charge starts from its own lowest site, structure and spin, which a search of many sites, rebonded shapes and random moves had found in r²SCAN and HSE06, without strain. HSE06 relaxed the atoms to 0.005 eV/Å without strain, and to 0.01 at each strain of the series. DD-r²SCAN and r²SCAN each moved the atoms again, without strain. Each method has its own lattice and elastic constants, and its cutoff's middle is 390 eV in HSE06, 450 eV in DD-r²SCAN and 450 eV in r²SCAN. DD-r²SCAN is a dielectric-dependent global hybrid on r²SCAN, whose 15.3% of exact exchange is the inverse of r²SCAN's optical permittivity. G₀W₀ gives only the slope of the host's gap, on r²SCAN's orbitals and lattice and among 6×6×6 k-points. Each relaxed cell was searched for lower electronic states, with an open shell's net spin held. A strained one starts from the unstrained structure and magnetic order, so another form may come lower under strain. Dipoles come from the stress less the perfect supercell's, averaged over the defect's own symmetry. Charged formation energies have Kumagai and Oba's correction, with r²SCAN's static permittivity and its slope in the strain. Their dipoles take the band edge's own slope, in place of the program's estimated offset.", "known_error": "Against measurements, and as a share of their mean size, HSE06 missed the volumes of 12 dopants in Si, Ge, GaAs and diamond by 20% on average, the pressure shifts of 16 levels in Si, Ge, GaAs and InP by 19%, and the traceless dipoles of 6 defects in Si and diamond by 26%, with every clear sign right. Most of those levels' shifts are largely the band's own. No other host was checked, and so no oxide or nitride.", "definitions": "Strain and stress are positive in tension. The conventional cell's a lies along x and its b in the plane of x and y, and tensors are listed as xx, yy, zz, yz, xz and xy. The elastic dipole is minus the formation energy's slope in the strain, with the atoms' chemical potentials fixed. The relaxation volume is that energy's slope in the pressure, where 1 Å³ is 6.24 meV/GPa. It's the crystal's change of volume at a fixed number of sites. An atom's listed neighbours are only its nearest, and may leave out bonds that are over about a tenth longer. A charged defect's values depend on where its electrons go, and have the Fermi level tied to the valence band's top unless they name the conduction band. Where a strain splits either edge, dipoles and slopes take its mean, while the series takes the highest valence state and the lowest conduction one. Under biaxial strain the crystal is a film on the named plane with a free face, and under uniaxial stress a bar along the named direction with free sides, both by linear elasticity. Planes or directions that are alike in HSE06 are listed apart where another method tells them apart. They may be alike only by chance. Otherwise that method's state has less symmetry, or a slight distortion was averaged away in HSE06, and then which of them is singled out is arbitrary. Slopes are for the printed orientation under each equivalent plane or direction. The series takes at each sign the one that lowers the energy most, as if the defect could turn. Each charge is oriented and turned by itself, so the difference of two charges' printed slopes needn't be a level's.", "notes": ["By the search it can also take the charge +1, at which it wasn't strained.", "In DD-r²SCAN and r²SCAN the dipole of the charge 0 has other axes than in HSE06, so that state has turned or taken another distortion.", "At a biaxial strain of +1% in HSE06, the charge 0 may have changed its form, as its energy is 27 meV lower than the stresses account for.", "At a uniaxial strain of +1% in HSE06, the charge 0 may have changed its form, as its energy is 22 meV lower than the stresses account for."], "host_crystal": {"space_group": "F-43m", "a_b_c_Å": {"HSE06": [4.349, 4.349, 4.349], "DD-r²SCAN": [4.344, 4.344, 4.344], "r²SCAN": [4.357, 4.357, 4.357]}, "volume_per_atom_Å3": {"HSE06": 10.28, "DD-r²SCAN": 10.25, "r²SCAN": 10.34}, "bulk_modulus_GPa": {"HSE06": 232, "DD-r²SCAN": 235, "r²SCAN": 226}, "elastic_constants_in_HSE06_GPa": {"C11": 416, "C12": 140, "C44": 259}, "band_gap_eV": {"HSE06": 2.22, "DD-r²SCAN": 2.6, "r²SCAN": 1.72}, "gap_under_pressure_meV_per_GPa": {"HSE06": -2.6, "DD-r²SCAN": -1.9, "r²SCAN": -2.8, "G₀W₀": -0.7}, "dipole_to_add_per_unit_charge_for_the_conduction_band_in_HSE06_eV": [-0.6, -0.6, -0.6, 0.0, 0.0, 0.0]}, "states": [{"charge": 0, "net_spin_μB": 2, "structure_in_HSE06": {"point_group_within_0.04_Å": "3m", "in_words": "One Zn has 4 C at 1.96 to 2.09 Å, and lies on a site of Si, which in the perfect crystal has 4 neighbours at a mean 1.88 Å. The largest moments, in μB, are 0.32 on C, 0.32 on C, 0.30 on C and 0.21 on Zn.", "nearest_atoms_Å": ["Zn 0.00 0.00 0.00", "C -1.12 -1.13 1.14", "C -1.11 1.24 -1.24", "C 1.25 1.24 1.13", "C 1.25 -1.12 -1.24"]}, "Bader_charges_and_volumes_in_HSE06": "Zn +0.86 e and 10.7 Å³; the perfect host's C -2.86 e and 16.3 Å³; the perfect host's Si +2.86 e and 4.3 Å³", "elastic_dipole_eV": {"HSE06": [7.5, 7.5, 7.5, -2.6, -2.6, 2.6], "DD-r²SCAN": [5.2, 8.7, 8.7, -3.6, 0.0, 0.0], "r²SCAN": [4.5, 7.8, 7.8, -3.6, 0.0, 0.0]}, "relaxation_volume_Å3": {"HSE06": 5.2, "DD-r²SCAN": 5.1, "r²SCAN": 4.7}, "slopes_of_the_formation_energy": {"meV_per_%_of_biaxial_strain": {"(0 0 1), (0 1 0)": {"HSE06": -99, "DD-r²SCAN": -82, "r²SCAN": -73}, "(1 0 0)": {"HSE06": -99, "DD-r²SCAN": -139, "r²SCAN": -126}}, "meV_per_%_of_strain_under_uniaxial_stress": {"[1 1 0], [1 0 -1]": {"HSE06": -77, "DD-r²SCAN": -44, "r²SCAN": -39}, "[1 -1 0], [1 0 1]": {"HSE06": -28, "DD-r²SCAN": -44, "r²SCAN": -39}, "[0 1 1]": {"HSE06": -28, "DD-r²SCAN": -40, "r²SCAN": -34}, "[0 1 -1]": {"HSE06": -77, "DD-r²SCAN": -107, "r²SCAN": -100}}}}, {"charge": -1, "net_spin_μB": 1, "structure_in_HSE06": {"point_group_within_0.04_Å": "3m", "in_words": "One Zn has 3 C at 2.00 Å and 1 C at 2.18 Å, and lies on a site of Si, which in the perfect crystal has 4 neighbours at a mean 1.88 Å. The largest moments, in μB, are 0.40 on C and 0.10 on Zn.", "nearest_atoms_Å": ["Zn 0.00 0.00 0.00", "C -1.11 1.11 -1.24", "C -1.11 -1.24 1.11", "C 1.24 1.11 1.11", "C 1.26 -1.26 -1.26"]}, "Bader_charges_and_volumes_in_HSE06": "Zn +0.86 e and 10.5 Å³", "elastic_dipole_eV": {"HSE06": [8.1, 8.1, 8.1, -2.2, 2.2, 2.2], "DD-r²SCAN": [8.0, 8.0, 8.0, -2.3, 2.3, 2.3], "r²SCAN": [7.2, 7.2, 7.2, -2.3, 2.3, 2.3]}, "relaxation_volume_Å3": {"HSE06": 5.6, "DD-r²SCAN": 5.5, "r²SCAN": 5.1}, "relaxation_volume_with_the_Fermi_level_at_the_conduction_band_Å3": {"HSE06": 6.0, "DD-r²SCAN": 5.8, "r²SCAN": 5.5}, "slopes_of_the_formation_energy": {"meV_per_%_of_biaxial_strain": {"(0 0 1), (0 1 0), (1 0 0)": {"HSE06": -107, "DD-r²SCAN": -108, "r²SCAN": -97}}, "meV_per_%_of_strain_under_uniaxial_stress": {"[1 1 0], [0 1 -1], [1 0 1]": {"HSE06": -78, "DD-r²SCAN": -79, "r²SCAN": -73}, "[1 -1 0], [1 0 -1], [0 1 1]": {"HSE06": -36, "DD-r²SCAN": -36, "r²SCAN": -30}}}}, {"charge": -2, "net_spin_μB": 0, "structure_in_HSE06": {"point_group_within_0.04_Å": "-43m", "in_words": "One Zn has 4 C at 2.04 Å, and lies on a site of Si, which in the perfect crystal has 4 neighbours at a mean 1.88 Å.", "nearest_atoms_Å": ["Zn 0.00 0.00 0.00", "C 1.18 -1.18 -1.18", "C -1.18 1.18 -1.18", "C -1.18 -1.18 1.18", "C 1.18 1.18 1.18"]}, "Bader_charges_and_volumes_in_HSE06": "Zn +0.87 e and 10.3 Å³", "elastic_dipole_eV": {"HSE06": [8.7, 8.7, 8.7, 0.0, 0.0, 0.0], "DD-r²SCAN": [8.7, 8.7, 8.7, 0.0, 0.0, 0.0], "r²SCAN": [7.9, 7.9, 7.9, 0.0, 0.0, 0.0]}, "relaxation_volume_Å3": {"HSE06": 6.0, "DD-r²SCAN": 5.9, "r²SCAN": 5.6}, "relaxation_volume_with_the_Fermi_level_at_the_conduction_band_Å3": {"HSE06": 6.8, "DD-r²SCAN": 6.5, "r²SCAN": 6.5}, "slopes_of_the_formation_energy": {"meV_per_%_of_biaxial_strain": {"(0 0 1), (0 1 0), (1 0 0)": {"HSE06": -115, "DD-r²SCAN": -117, "r²SCAN": -107}}, "meV_per_%_of_strain_under_uniaxial_stress": {"[1 1 0], [1 -1 0], [1 0 -1], [0 1 1], [0 1 -1], [1 0 1]": {"HSE06": -61, "DD-r²SCAN": -62, "r²SCAN": -57}}}}], "levels": [{"transition": "(0/-1)", "above_the_valence_band_eV": {"HSE06": 0.81, "DD-r²SCAN": 0.97, "r²SCAN": 0.57}, "growth_of_its_distance_from_the_valence_band_meV_per_GPa": {"HSE06": 3, "DD-r²SCAN": 2, "r²SCAN": 2}, "growth_of_its_distance_from_the_conduction_band_meV_per_GPa": {"HSE06": -5, "DD-r²SCAN": -4, "r²SCAN": -5}}, {"transition": "(-1/-2)", "above_the_valence_band_eV": {"HSE06": 1.34, "DD-r²SCAN": 1.51, "r²SCAN": 1.06}, "growth_of_its_distance_from_the_valence_band_meV_per_GPa": {"HSE06": 3, "DD-r²SCAN": 3, "r²SCAN": 3}, "growth_of_its_distance_from_the_conduction_band_meV_per_GPa": {"HSE06": -5, "DD-r²SCAN": -5, "r²SCAN": -6}}], "agreement_of_the_methods": "Each of the defect's volumes and slopes has 3 methods. Of the 18 that aren't close to zero, they agree on every sign, and their range is a median 14% of the largest size. They agree on the order of the charges' volumes.", "series_in_HSE06": {"hydrostatic_pressure": {"volume_change_%": [-1.5, 0.0, 1.5], "pressure_GPa": [3.59, 0.0, -3.38], "band_gap_eV": [2.214, 2.224, 2.232], "charge_0": {"change_in_formation_energy_meV": [112, 0, -112], "mean_distance_from_Zn_to_its_4_nearest_C_Å": [2.037, 2.051, 2.065]}, "charge_-1": {"change_in_formation_energy_meV": [121, 0, -122], "mean_distance_from_Zn_to_its_4_nearest_C_Å": [2.034, 2.047, 2.061]}, "charge_-2": {"change_in_formation_energy_meV": [129, 0, -129], "mean_distance_from_Zn_to_its_4_nearest_C_Å": [2.025, 2.037, 2.049]}, "(0/-1)_above_the_valence_band_eV": [0.819, 0.81, 0.801], "(-1/-2)_above_the_valence_band_eV": [1.352, 1.344, 1.336]}, "biaxial_strain_on_(0 0 1)_unless_another_is_named": {"strain_%": [-2.0, -1.0, 0.0, 1.0, 2.0], "stress_GPa": [-9.89, -4.78, 0.0, 4.47, 8.65], "volume_change_per_unit_strain": 1.33, "band_gap_eV": [2.02, 2.123, 2.224, 2.052, 1.89], "rise_of_the_valence_top_beyond_its_mean_slope_meV": [89, 42, 0, 77, 153], "what_spin–orbit_coupling_would_add_to_that_rise_meV": [-1, -1, 0, -5, -6], "charge_0": {"change_in_formation_energy_meV": [83, 60, 0, -148, -300], "mean_distance_from_Zn_to_its_4_nearest_C_Å": [2.022, 2.04, 2.051, 2.066, 2.078]}, "charge_-1": {"change_in_formation_energy_meV": [74, 54, 0, -195, -404], "mean_distance_from_Zn_to_its_4_nearest_C_Å": [2.019, 2.034, 2.047, 2.059, 2.069]}, "charge_-2": {"change_in_formation_energy_meV": [42, 29, 0, -273, -547], "mean_distance_from_Zn_to_its_4_nearest_C_Å": [2.016, 2.026, 2.037, 2.047, 2.058]}, "(0/-1)_above_the_valence_band_eV": [0.802, 0.805, 0.81, 0.764, 0.706], "(-1/-2)_above_the_valence_band_eV": [1.311, 1.319, 1.344, 1.265, 1.201]}, "uniaxial_stress_along_[1 1 0]_unless_another_is_named": {"strain_%": [-1.0, 0.0, 1.0], "stress_GPa": [-5.02, 0.0, 4.76], "volume_change_per_unit_strain": 0.7, "band_gap_eV": [2.122, 2.224, 2.128], "rise_of_the_valence_top_beyond_its_mean_slope_meV": [70, 0, 40], "what_spin–orbit_coupling_would_add_to_that_rise_meV": [-6, 0, -4], "charge_0": {"direction": ["[1 -1 0]", null, "[1 1 0]"], "change_in_formation_energy_meV": [20, 0, -112], "mean_distance_from_Zn_to_its_4_nearest_C_Å": [2.044, 2.051, 2.059]}, "charge_-1": {"direction": ["[1 -1 0]", null, "[1 1 0]"], "change_in_formation_energy_meV": [-44, 0, -119], "mean_distance_from_Zn_to_its_4_nearest_C_Å": [2.04, 2.047, 2.053]}, "charge_-2": {"change_in_formation_energy_meV": [-80, 0, -144], "mean_distance_from_Zn_to_its_4_nearest_C_Å": [2.031, 2.037, 2.042]}, "(0/-1)_above_the_valence_band_eV": [0.747, 0.81, 0.803], "(-1/-2)_above_the_valence_band_eV": [1.307, 1.344, 1.319]}}, "run_times": ["HSE06 relaxation and search for lower states of the perfect supercell, in the DFT code (256 atoms): 32 s on one H200.", "HSE06 relaxation and search for lower states, in the DFT code, 3 runs (256 atoms): 809 to 2,529 s each on 16 vCPUs (Intel Xeon, Intel Xeon 6975P-C).", "HSE06 relaxations and searches for lower states under strain of the perfect supercell, in the DFT code, 3 runs (256 atoms): 43 to 71 s each on one H200.", "HSE06 relaxations and searches for lower states under strain of the perfect supercell, in the DFT code (256 atoms): 48 s on one H100.", "HSE06 relaxations and searches for lower states under strain, in the DFT code, 3 runs (256 atoms): 5,432 to 9,271 s each on 16 vCPUs (AMD EPYC, Intel Xeon, Intel Xeon 6975P-C).", "HSE06 relaxation and search for lower states, in the DFT code (256 atoms): 66 s on one H100.", "DD-r²SCAN relaxation and search for lower states of the perfect supercell, in the DFT code (256 atoms): 35 s on one H200.", "DD-r²SCAN relaxation and search for lower states, in the DFT code, 3 runs (256 atoms): 36 to 73 s each on one H100.", "r²SCAN relaxation and search for lower states of the perfect supercell, in the DFT code (256 atoms): 128 s on 8 vCPUs (AMD EPYC).", "r²SCAN relaxation and search for lower states, in the DFT code, 3 runs (256 atoms): 293 to 782 s each on 8 vCPUs (Intel Xeon)."]}